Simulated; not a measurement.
{"material": "amorphous Ge₂₄S₆₁.₆Te₁₄.₄", "family": "chalcogenide glasses", "design": {"Ge": 24, "As": 0, "Sb": 0, "Si": 0, "Ga": 0, "chalcogens": {"S": 81, "Te": 19}}, "nominal_atomic_percent": {"Ge": 24, "S": 61.56, "Te": 14.44}, "method": "One small cell of this glass, which a learned potential quenched from the melt. r²SCAN-D3 in the DFT code relaxed the atoms without spin, in a cell whose volume the potential had set, and HSE06 was run on the result. A gap lies between a cell's highest filled and lowest empty levels at Γ. The gap without tail states leaves about four orbitals per hundred atoms out of each band. The formation energy is from the elements' crystals, with no correction. The quench is many orders of magnitude faster than any real melt's, and the glass has no hydrogen or pores, so a deposited film may be denser or lighter. This composition may crystallise or unmix when it is really melted. In tests r²SCAN-D3 lowered the potential's resting cells by 20 to 75 meV/atom, so the potential's structures are approximate.", "check_against_measurements": "None of these values has been checked against measurements.", "atoms_in_the_cell": {"Ge": 19, "S": 49, "Te": 12}, "shows_crystalline_order": false, "formation_energy_ev_per_atom": -0.162, "r2scan_gap_ev": 0.148, "r2scan_gap_without_tail_states_ev": 1.855, "hse06_gap_ev": 0.194, "hse06_gap_without_tail_states_ev": 2.469, "relaxation": {"converged": true, "steps": 13, "energy_change_ev": -1.205, "largest_force_left_ev_per_angstrom": 0.054}, "structure_from_the_learned_potential": {"cubic_cell_side_angstrom": 13.532, "positions_angstrom": {"Ge": [[8.224, 7.885, 8.538], [8.782, 3.899, 2.55], [8.815, 4.412, 8.685], [3.015, 7.513, 5.043], [6.736, 2.446, 10.661], [9.371, 7.142, 1.341], [8.486, 0.782, 8.201], [2.171, 5.126, 12.297], [3.655, 2.544, 12.596], [3.214, 7.882, 0.466], [4.783, 8.66, 7.561], [0.779, 8.728, 2.795], [11.189, 6.827, 9.408], [6.295, 8.893, 1.296], [11.611, 9.961, 0.926], [2.919, 11.584, 8.148], [0.468, 5.622, 3.959], [12.12, 3.362, 4.016], [5.18, 0.29, 8.489]], "S": [[3.315, 7.034, 11.931], [7.964, 8.211, 13.514], [5.322, 10.354, 13.416], [2.681, 9.345, 3.789], [5.872, 2.217, 12.71], [9.765, 11.015, 1.608], [0.776, 10.95, 8.162], [2.752, 0.508, 12.749], [12.964, 7.208, 10.728], [13.313, 4.342, 5.654], [3.616, 11.321, 10.271], [2.915, 4.048, 0.59], [12.989, 7.602, 4.183], [3.126, 0.201, 7.603], [4.205, 10.606, 6.622], [2.891, 3.634, 10.797], [11.631, 7.924, 7.507], [6.65, 10.026, 3.177], [6.854, 13.159, 7.166], [0.176, 12.072, 9.782], [8.909, 7.319, 3.498], [2.683, 5.676, 3.82], [7.859, 4.379, 10.7], [9.447, 4.996, 0.735], [8.455, 1.813, 1.84], [7.882, 6.01, 7.406], [6.857, 4.681, 3.419], [8.477, 2.775, 7.215], [6.359, 8.969, 9.121], [2.082, 0.484, 3.335], [5.128, 7.338, 5.789], [10.033, 4.044, 4.39], [8.211, 0.78, 10.412], [3.31, 10.129, 0.257], [5.497, 3.254, 2.864], [1.498, 7.59, 6.71], [5.291, 2.462, 8.967], [9.347, 7.563, 10.445], [4.914, 7.166, 1.721], [3.943, 0.204, 3.997], [13.343, 10.648, 2.189], [12.246, 1.136, 3.984], [10.784, 2.426, 12.525], [1.13, 7.381, 1.046], [11.028, 4.631, 8.94], [11.477, 7.735, 0.845], [11.764, 10.767, 12.381], [13.112, 4.405, 2.294], [5.331, 12.489, 10.313]], "Te": [[2.749, 7.591, 8.764], [9.04, 9.786, 3.58], [10.744, 1.366, 1.187], [10.688, 13.012, 7.706], [9.793, 9.439, 7.161], [12.363, 1.607, 7.808], [13.123, 5.163, 11.965], [0.569, 0.917, 0.221], [12.596, 1.249, 11.434], [0.559, 10.741, 11.785], [0.541, 0.723, 5.544], [4.7, 2.299, 4.923]]}}, "structure_relaxed_by_dft": {"cubic_cell_side_angstrom": 13.532, "positions_angstrom": {"Ge": [[7.995, 7.625, 8.593], [8.743, 3.785, 2.45], [8.899, 4.31, 8.675], [2.802, 7.478, 5.201], [6.748, 2.41, 10.668], [9.504, 7.11, 1.538], [8.603, 0.599, 8.397], [2.353, 5.476, 12.018], [3.69, 2.87, 12.279], [3.276, 8.183, 0.509], [4.554, 8.315, 7.817], [0.782, 8.79, 2.868], [11.09, 6.86, 9.383], [6.397, 8.946, 1.392], [11.617, 10.113, 0.895], [3.003, 11.335, 8.298], [0.319, 5.56, 3.992], [12.067, 3.242, 3.934], [5.294, 0.069, 8.667]], "S": [[3.528, 7.393, 11.953], [8.088, 8.237, 0.193], [5.508, 10.378, 13.433], [2.592, 9.383, 3.998], [5.84, 2.41, 12.69], [9.874, 11.345, 1.519], [0.808, 10.879, 8.307], [2.683, 0.865, 12.418], [12.814, 7.424, 10.686], [13.097, 4.266, 5.64], [3.712, 11.032, 10.406], [2.883, 4.27, 0.299], [12.94, 7.604, 4.152], [3.27, 13.472, 7.771], [4.33, 10.326, 6.857], [3.274, 4.142, 10.48], [11.257, 8.055, 7.461], [6.909, 10.077, 3.302], [6.989, 12.984, 7.331], [0.404, 12.148, 9.883], [9.125, 7.233, 3.7], [2.529, 5.671, 3.93], [7.831, 4.337, 10.633], [9.599, 5.019, 0.784], [8.355, 1.783, 1.538], [7.97, 5.82, 7.304], [6.84, 4.7, 3.258], [8.636, 2.562, 7.341], [6.066, 8.287, 9.448], [2.049, 0.333, 2.924], [4.874, 7.111, 5.958], [9.943, 3.818, 4.309], [8.091, 0.63, 10.59], [3.549, 10.404, 0.543], [5.258, 3.545, 2.692], [1.242, 7.725, 6.803], [5.295, 2.27, 9.001], [9.212, 7.39, 10.447], [4.889, 7.368, 1.832], [3.937, 0.162, 3.661], [13.327, 10.693, 2.271], [12.221, 1.009, 3.812], [10.796, 2.753, 12.231], [1.224, 7.587, 1.029], [11.095, 4.666, 8.962], [11.476, 7.875, 0.797], [11.877, 10.973, 12.403], [13.083, 4.368, 2.278], [5.389, 12.284, 10.501]], "Te": [[2.394, 7.534, 8.928], [9.254, 9.829, 3.507], [10.477, 1.189, 0.564], [10.876, 12.871, 8.212], [9.306, 9.471, 7.347], [12.595, 1.328, 7.624], [13.281, 5.434, 11.987], [0.625, 1.355, 13.527], [12.367, 1.155, 11.371], [0.766, 11.02, 11.977], [0.619, 0.437, 5.133], [4.576, 2.245, 4.667]]}}, "run_times": ["a learned potential's quench at 0.5 K/ps in LAMMPS, 4 melts to a run, 4 runs (400 to 401 atoms): 6,324 to 6,629 s each on 4 vCPUs (AMD EPYC).", "a learned potential's quench of 6 small cells in LAMMPS (80 atoms): 257 s on 4 vCPUs (AMD EPYC).", "r²SCAN-D3 relaxation, 6 runs (78 to 80 atoms): 130 to 314 s each on 16 vCPUs (AMD EPYC, Intel Xeon).", "r²SCAN-D3 single point, 6 runs (78 to 80 atoms): 7 to 36 s each on 16 vCPUs (AMD EPYC, Intel Xeon).", "HSE06 single point, 6 runs (78 to 80 atoms): 21 to 136 s each on 16 vCPUs (AMD EPYC, Intel Xeon)."]}